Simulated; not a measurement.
{"series": "Diffusion of Ca along the Σ3 (111)[1-10] symmetric tilt boundary of metals", "what_changes": "the host", "about": "These values are gathered from the members' own records, and the series may have further members that aren't given here. A pair of members is compared in the methods that have both. The methods disagree on it if two put it in opposite orders, each by more than any stated margin, and it's otherwise too close to tell if one is within that margin. Signs are counted likewise. A percentage is null where the mean size is within the margin. Agreement between methods doesn't show that they're right.", "quantities": [{"quantity": "activation energy in the easiest direction, in eV", "methods_and_checks": ["r²SCAN forms and saddles in the DFT code, from a learned potential's search, with the other methods as single points on those structures, scaled to their own lattices. They're at 0 K, with one defect in a small periodic cell. Each activation energy counts from the lowest state in its own cell, so a boundary that binds the mover can have a higher one than the crystal and still carry more. H, B, C, N and O were made to travel only as interstitials. This sort missed its lab check, of activation energies in metals. Differences between guests in one metal were off by 0.41 eV, or 148% of their measured size. Differences between metals' self-diffusion were off by 0.50 eV, or 54% of their measured size. Most guests' measurements are of the triple product, which includes segregation, and were compared with the route's top over the guest in the perfect crystal. The median of three of our higher-energy boundaries stood for a polycrystal. Each was taken in its easiest direction, though a real polycrystal needs the harder ones too."], "members": [{"member": "Cu (fcc)", "r²SCAN": 1.26, "PBEsol": 1.38, "RPBE": 1.07}, {"member": "Mo (bcc)", "r²SCAN": 3.15, "PBEsol": 3.24, "RPBE": 2.99}], "agreement": {"all methods": {"on_each_member's_sign": {"agree": 2, "disagree": 0}, "on_each_pair's_order": {"agree": 1, "disagree": 0}}, "PBEsol against r²SCAN": {"on_each_member's_sign": {"agree": 2, "disagree": 0}, "on_each_pair's_order": {"agree": 1, "disagree": 0}, "mean_difference": 0.105, "mean_absolute_difference_as_percent_of_the_mean_size": 4.8, "mean_absolute_difference_in_changes_between_members_as_percent_of_their_mean_size": 1.6}, "RPBE against r²SCAN": {"on_each_member's_sign": {"agree": 2, "disagree": 0}, "on_each_pair's_order": {"agree": 1, "disagree": 0}, "mean_difference": -0.175, "mean_absolute_difference_as_percent_of_the_mean_size": 7.9, "mean_absolute_difference_in_changes_between_members_as_percent_of_their_mean_size": 1.6}}}, {"quantity": "segregation energy of the lowest state, in eV (negative where it's bound)", "methods_and_checks": ["r²SCAN forms and saddles in the DFT code, from a learned potential's search, with the other methods as single points on those structures, scaled to their own lattices. They're at 0 K, with one defect in a small periodic cell. Each activation energy counts from the lowest state in its own cell, so a boundary that binds the mover can have a higher one than the crystal and still carry more. H, B, C, N and O were made to travel only as interstitials. This sort missed its lab check, of activation energies in metals. Differences between guests in one metal were off by 0.41 eV, or 148% of their measured size. Differences between metals' self-diffusion were off by 0.50 eV, or 54% of their measured size. Most guests' measurements are of the triple product, which includes segregation, and were compared with the route's top over the guest in the perfect crystal. The median of three of our higher-energy boundaries stood for a polycrystal. Each was taken in its easiest direction, though a real polycrystal needs the harder ones too."], "members": [{"member": "Cu (fcc)"}, {"member": "Mo (bcc)", "r²SCAN": -1.28, "PBEsol": -1.04, "RPBE": -1.18}]}, {"quantity": "activation energy in the easiest direction less the perfect crystal's, in eV", "methods_and_checks": ["r²SCAN forms and saddles in the DFT code, from a learned potential's search, with the other methods as single points on those structures, scaled to their own lattices. They're at 0 K, with one defect in a small periodic cell. Each activation energy counts from the lowest state in its own cell, so a boundary that binds the mover can have a higher one than the crystal and still carry more. H, B, C, N and O were made to travel only as interstitials. This sort missed its lab check, of activation energies in metals. Differences between guests in one metal were off by 0.41 eV, or 148% of their measured size. Differences between metals' self-diffusion were off by 0.50 eV, or 54% of their measured size. Most guests' measurements are of the triple product, which includes segregation, and were compared with the route's top over the guest in the perfect crystal. The median of three of our higher-energy boundaries stood for a polycrystal. Each was taken in its easiest direction, though a real polycrystal needs the harder ones too."], "members": [{"member": "Cu (fcc)", "r²SCAN": -0.09, "PBEsol": -0.09, "RPBE": -0.09}, {"member": "Mo (bcc)", "r²SCAN": -0.94, "PBEsol": -0.74, "RPBE": -0.68}], "agreement": {"all methods": {"on_each_member's_sign": {"agree": 2, "disagree": 0}, "on_each_pair's_order": {"agree": 1, "disagree": 0}}, "PBEsol against r²SCAN": {"on_each_member's_sign": {"agree": 2, "disagree": 0}, "on_each_pair's_order": {"agree": 1, "disagree": 0}, "mean_difference": 0.1, "mean_absolute_difference_as_percent_of_the_mean_size": 19.4, "mean_absolute_difference_in_changes_between_members_as_percent_of_their_mean_size": 23.5}, "RPBE against r²SCAN": {"on_each_member's_sign": {"agree": 2, "disagree": 0}, "on_each_pair's_order": {"agree": 1, "disagree": 0}, "mean_difference": 0.13, "mean_absolute_difference_as_percent_of_the_mean_size": 25.2, "mean_absolute_difference_in_changes_between_members_as_percent_of_their_mean_size": 30.6}}}, {"quantity": "activation energy of that mover's dilute flux in the easiest direction less the perfect crystal's, in eV (with the segregation energy counted)", "methods_and_checks": ["r²SCAN forms and saddles in the DFT code, from a learned potential's search, with the other methods as single points on those structures, scaled to their own lattices. They're at 0 K, with one defect in a small periodic cell. Each activation energy counts from the lowest state in its own cell, so a boundary that binds the mover can have a higher one than the crystal and still carry more. H, B, C, N and O were made to travel only as interstitials. This sort missed its lab check, of activation energies in metals. Differences between guests in one metal were off by 0.41 eV, or 148% of their measured size. Differences between metals' self-diffusion were off by 0.50 eV, or 54% of their measured size. Most guests' measurements are of the triple product, which includes segregation, and were compared with the route's top over the guest in the perfect crystal. The median of three of our higher-energy boundaries stood for a polycrystal. Each was taken in its easiest direction, though a real polycrystal needs the harder ones too."], "members": [{"member": "Cu (fcc)"}, {"member": "Mo (bcc)", "r²SCAN": -2.22, "PBEsol": -1.78, "RPBE": -1.87}]}]}